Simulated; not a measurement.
{"series": "Adsorption of the compounds SiX4 on β-Si₃N₄(0001) with 6.0 NH₂ and 6.0 NH per nm², beyond DFT", "what_changes": "the ligands", "about": "These values are gathered from the members' own records, and the series may have further members that aren't given here. A pair of members is compared in the methods that have both. The methods disagree on it if two put it in opposite orders, each by more than any stated margin, and it's otherwise too close to tell if one is within that margin. Signs are counted likewise. A percentage is null where the mean size is within the margin. Agreement between methods doesn't show that they're right.", "quantities": [{"quantity": "adsorption energy, in eV", "methods_and_checks": ["Plane-wave PAW DFT, with one adsorbate in a periodic slab's cell. A learned potential proposed the poses, r²SCAN+rVV10 relaxed the best, and the other functionals took its lowest structure, which they relaxed again on metals and left as it was elsewhere, so another form may be lower in them. Each value is for the lowest structure found in which the adsorbate stays whole, counted from the clean slab and the free adsorbate, and is negative for binding. A member that reacted in every start, or in effect in its lowest structure, is missing. Reactions weren't searched for and no barrier was calculated, so a member with no remark on a lower product may be only metastable too. Members can also differ in their cell, as each one's coverage shows, and unlike surfaces in their slab's thickness and in how fully they're ended. The methods beyond DFT are single points on r²SCAN+rVV10's structures. The RPA takes the whole slab and PBEsol's orbitals, and rSE adds renormalised single excitations. A CCSD(T)-corrected value is RPA+rSE's on the slab, or failing that r²SCAN+rVV10's, plus CCSD(T)'s difference from it on a capped cluster."], "members": [{"member": "SiH4", "note": "0.7 per nm²; no bond to the surface; in r²SCAN+rVV10 its class is unchecked against measurements; in CCSD(T) its class is unchecked against measurements", "CCSD(T)-corrected": -0.2, "RPA+rSE": -0.22, "RPA": -0.13, "r²SCAN+rVV10": -0.23, "rev-vdW-DF2": -0.18, "RPBE-D3": -0.23, "HSE06-D3": -0.29, "ωB97M-V": -0.27}, {"member": "SiCl4", "note": "0.7 per nm²; Si bonded to the surface's N at 1.72 Å, hydrogen-bonded, with 1 N–H bond of the slab opened; in r²SCAN+rVV10 its class is unchecked against measurements; in CCSD(T) its class is unchecked against measurements", "CCSD(T)-corrected": -0.48, "RPA+rSE": -0.53, "RPA": -0.31, "r²SCAN+rVV10": -0.6, "rev-vdW-DF2": -0.52, "RPBE-D3": -0.49, "HSE06-D3": -0.82, "ωB97M-V": -0.63}], "agreement": {"margin": 0.05, "all methods": {"on_each_member's_sign": {"agree": 2, "disagree": 0}, "on_each_pair's_order": {"agree": 1, "disagree": 0}}, "RPA+rSE against CCSD(T)-corrected": {"on_each_member's_sign": {"agree": 2, "disagree": 0}, "on_each_pair's_order": {"agree": 1, "disagree": 0}, "mean_difference": -0.035, "mean_absolute_difference_as_percent_of_the_mean_size": 10.3, "mean_absolute_difference_in_changes_between_members_as_percent_of_their_mean_size": 10.7}, "RPA against CCSD(T)-corrected": {"on_each_member's_sign": {"agree": 2, "disagree": 0}, "on_each_pair's_order": {"agree": 1, "disagree": 0}, "mean_difference": 0.12, "mean_absolute_difference_as_percent_of_the_mean_size": 35.3, "mean_absolute_difference_in_changes_between_members_as_percent_of_their_mean_size": 35.7}, "r²SCAN+rVV10 against CCSD(T)-corrected": {"on_each_member's_sign": {"agree": 2, "disagree": 0}, "on_each_pair's_order": {"agree": 1, "disagree": 0}, "mean_difference": -0.075, "mean_absolute_difference_as_percent_of_the_mean_size": 22.1, "mean_absolute_difference_in_changes_between_members_as_percent_of_their_mean_size": 32.1}, "rev-vdW-DF2 against CCSD(T)-corrected": {"on_each_member's_sign": {"agree": 2, "disagree": 0}, "on_each_pair's_order": {"agree": 1, "disagree": 0}, "mean_difference": -0.01, "mean_absolute_difference_as_percent_of_the_mean_size": 8.8, "mean_absolute_difference_in_changes_between_members_as_percent_of_their_mean_size": 21.4}, "RPBE-D3 against CCSD(T)-corrected": {"on_each_member's_sign": {"agree": 2, "disagree": 0}, "on_each_pair's_order": {"agree": 1, "disagree": 0}, "mean_difference": -0.02, "mean_absolute_difference_as_percent_of_the_mean_size": 5.9, "mean_absolute_difference_in_changes_between_members_as_percent_of_their_mean_size": 7.1}, "HSE06-D3 against CCSD(T)-corrected": {"on_each_member's_sign": {"agree": 2, "disagree": 0}, "on_each_pair's_order": {"agree": 1, "disagree": 0}, "mean_difference": -0.215, "mean_absolute_difference_as_percent_of_the_mean_size": 63.2, "mean_absolute_difference_in_changes_between_members_as_percent_of_their_mean_size": 89.3}, "ωB97M-V against CCSD(T)-corrected": {"on_each_member's_sign": {"agree": 2, "disagree": 0}, "on_each_pair's_order": {"agree": 1, "disagree": 0}, "mean_difference": -0.11, "mean_absolute_difference_as_percent_of_the_mean_size": 32.4, "mean_absolute_difference_in_changes_between_members_as_percent_of_their_mean_size": 28.6}}}]}